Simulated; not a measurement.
{"series": "Wet etching by water, helped by NH₃, with 3 further water molecules: Si(SiH₃)–SiH₃, with OH or F on the centre", "what_changes": "the number of F groups on the centre", "about": "These values are gathered from the members' own records, and the series may have further members that aren't given here. A pair of members is compared in the methods that have both. The methods disagree on it if two put it in opposite orders, each by more than any stated margin, and it's otherwise too close to tell if one is within that margin. Signs are counted likewise. A percentage is null where the mean size is within the margin. Agreement between methods doesn't show that they're right.", "quantities": [{"quantity": "the free-energy barrier at 25 °C, in kJ/mol, as the largest rise from the separate reactants, their complex or an intermediate", "methods_and_checks": ["Each cluster is a free molecule, whose name gives the bond that breaks after a dash, or as atoms 1 and 2 of its SMILES, and one step's rate isn't a film's etch rate. The functionals' values are def2-TZVPD single points by PySCF 2.15.1, in SMD water unless another continuum is named, on B3LYP-D4's structures, which a learned potential proposed, and with B3LYP-D4's vibrations. Any CCSD(T) is Psi4 1.11's DLPNO, with MP2's correction to the basis limit and ωB97M-V's solvation. The separate reactants are the cluster alone, and the etchant with its waters, each at 1 mol/L but for water, which is pure. Every method's barrier is along the path whose top is the lowest found by ωB97M-V, though it may start from a minimum beside that path, and every method's highest free energy is on that same path, which needn't be the lowest by the other methods. These calculations missed their check against measurements. ωB97M-V's barriers are 13 kJ/mol (17%) off on average for molecules in water, and order 49 of 53 clearly different pairs rightly, but its differences are about as far off as the measured ones are large. Against films' etch rates it's 27 kJ/mol (30%) off for Si, Ge and their compounds, and 44 (54%) too low for metals' oxides. It orders only 24 of 35 clear pairs of films rightly, and wrongly makes nitride faster than silica in dilute HF, and Ge slower than Si in H₂O₂.", "Water's own path also runs in such a bath, so a barrier above water's doesn't mean that this etchant slows the step."], "members": [{"member": "Si(SiH₃)(OH)₂–SiH₃", "note": "Associative.", "ωB97M-V": 51.8, "PBE0-D3(BJ)": 48.3, "r²SCAN-D4": 43.6, "LC-ωPBE-D3(BJ)": 52.5, "ωB97M-V in C-PCM": 53.9}, {"member": "Si(SiH₃)F₂–SiH₃", "note": "Associative.", "ωB97M-V": 45.5, "PBE0-D3(BJ)": 44.7, "r²SCAN-D4": 47.5, "LC-ωPBE-D3(BJ)": 61.7, "CCSD(T)": 47.6, "ωB97M-V in C-PCM": 43.3}], "agreement": {"margin": 4.0, "all methods": {"on_each_member's_sign": {"agree": 2, "disagree": 0}, "on_each_pair's_order": {"agree": 0, "disagree": 1}}, "PBE0-D3(BJ) against ωB97M-V": {"on_each_member's_sign": {"agree": 2, "disagree": 0}, "on_each_pair's_order": {"agree": 0, "disagree": 0, "too_close_to_tell": 1}, "mean_difference": -2.15, "mean_absolute_difference_as_percent_of_the_mean_size": 4.4, "mean_absolute_difference_in_changes_between_members_as_percent_of_their_mean_size": 42.9}, "r²SCAN-D4 against ωB97M-V": {"on_each_member's_sign": {"agree": 2, "disagree": 0}, "on_each_pair's_order": {"agree": 0, "disagree": 0, "too_close_to_tell": 1}, "mean_difference": -3.1, "mean_absolute_difference_as_percent_of_the_mean_size": 10.5, "mean_absolute_difference_in_changes_between_members_as_percent_of_their_mean_size": 161.9}, "LC-ωPBE-D3(BJ) against ωB97M-V": {"on_each_member's_sign": {"agree": 2, "disagree": 0}, "on_each_pair's_order": {"agree": 0, "disagree": 1}, "mean_difference": 8.45, "mean_absolute_difference_as_percent_of_the_mean_size": 17.4, "mean_absolute_difference_in_changes_between_members_as_percent_of_their_mean_size": 246.0}, "ωB97M-V in C-PCM against ωB97M-V": {"on_each_member's_sign": {"agree": 2, "disagree": 0}, "on_each_pair's_order": {"agree": 1, "disagree": 0}, "mean_difference": -0.05, "mean_absolute_difference_as_percent_of_the_mean_size": 4.4, "mean_absolute_difference_in_changes_between_members_as_percent_of_their_mean_size": 68.3}}}, {"quantity": "the path's highest free energy above the separate reactants at 25 °C, in kJ/mol", "methods_and_checks": ["Each cluster is a free molecule, whose name gives the bond that breaks after a dash, or as atoms 1 and 2 of its SMILES, and one step's rate isn't a film's etch rate. The functionals' values are def2-TZVPD single points by PySCF 2.15.1, in SMD water unless another continuum is named, on B3LYP-D4's structures, which a learned potential proposed, and with B3LYP-D4's vibrations. Any CCSD(T) is Psi4 1.11's DLPNO, with MP2's correction to the basis limit and ωB97M-V's solvation. The separate reactants are the cluster alone, and the etchant with its waters, each at 1 mol/L but for water, which is pure. Every method's barrier is along the path whose top is the lowest found by ωB97M-V, though it may start from a minimum beside that path, and every method's highest free energy is on that same path, which needn't be the lowest by the other methods. These calculations missed their check against measurements. ωB97M-V's barriers are 13 kJ/mol (17%) off on average for molecules in water, and order 49 of 53 clearly different pairs rightly, but its differences are about as far off as the measured ones are large. Against films' etch rates it's 27 kJ/mol (30%) off for Si, Ge and their compounds, and 44 (54%) too low for metals' oxides. It orders only 24 of 35 clear pairs of films rightly, and wrongly makes nitride faster than silica in dilute HF, and Ge slower than Si in H₂O₂.", "Water's own path also runs in such a bath, so a barrier above water's doesn't mean that this etchant slows the step."], "members": [{"member": "Si(SiH₃)(OH)₂–SiH₃", "ωB97M-V": 51.8, "PBE0-D3(BJ)": 48.3, "r²SCAN-D4": 43.6, "LC-ωPBE-D3(BJ)": 52.5, "ωB97M-V in C-PCM": 53.9}, {"member": "Si(SiH₃)F₂–SiH₃", "ωB97M-V": 33.5, "PBE0-D3(BJ)": 29.1, "r²SCAN-D4": 26.7, "LC-ωPBE-D3(BJ)": 39.6, "CCSD(T)": 47.6, "ωB97M-V in C-PCM": 38.9}], "agreement": {"margin": 4.0, "all methods": {"on_each_member's_sign": {"agree": 2, "disagree": 0}, "on_each_pair's_order": {"agree": 1, "disagree": 0}}, "PBE0-D3(BJ) against ωB97M-V": {"on_each_member's_sign": {"agree": 2, "disagree": 0}, "on_each_pair's_order": {"agree": 1, "disagree": 0}, "mean_difference": -3.95, "mean_absolute_difference_as_percent_of_the_mean_size": 9.3, "mean_absolute_difference_in_changes_between_members_as_percent_of_their_mean_size": 4.9}, "r²SCAN-D4 against ωB97M-V": {"on_each_member's_sign": {"agree": 2, "disagree": 0}, "on_each_pair's_order": {"agree": 1, "disagree": 0}, "mean_difference": -7.5, "mean_absolute_difference_as_percent_of_the_mean_size": 17.6, "mean_absolute_difference_in_changes_between_members_as_percent_of_their_mean_size": 7.7}, "LC-ωPBE-D3(BJ) against ωB97M-V": {"on_each_member's_sign": {"agree": 2, "disagree": 0}, "on_each_pair's_order": {"agree": 1, "disagree": 0}, "mean_difference": 3.4, "mean_absolute_difference_as_percent_of_the_mean_size": 8.0, "mean_absolute_difference_in_changes_between_members_as_percent_of_their_mean_size": 29.5}, "ωB97M-V in C-PCM against ωB97M-V": {"on_each_member's_sign": {"agree": 2, "disagree": 0}, "on_each_pair's_order": {"agree": 1, "disagree": 0}, "mean_difference": 3.75, "mean_absolute_difference_as_percent_of_the_mean_size": 8.8, "mean_absolute_difference_in_changes_between_members_as_percent_of_their_mean_size": 18.0}}}]}